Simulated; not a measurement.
{"property": "segregation of a dopant, solute or vacancy to a planar fault", "host": "BN", "host_structure": "zinc-blende", "fault": "intrinsic stacking fault on (1 1 1)", "guest": "P on a site of N, neutral", "series": ["Guests on sites of N at the intrinsic stacking fault on (1 1 1) in zinc-blende BN"], "definition": "A segregation energy is that of the cell with the guest at a site, less that with it at the reference, 10.7 Å from the fault's middle. A negative one means that the fault binds the guest. The record is for this charge alone, which needn't be the stable one.", "method": "r²SCAN, with plane waves and PAW, in a fixed periodic cell of 264 sites, in which the faults lie 23 Å apart and the guest 8.8 Å from its images. The learned potential PET-MAD, which knows no charge, relaxed 24 starts, with the guest or its neighbours pushed off each site. r²SCAN relaxed every atom, from each ideal site, shaken and without symmetry. The plane waves faded out smoothly about a cutoff of 510 eV, with Gaussian smearing of 0.01 eV, and energies are taken to zero width. The k-mesh was 3×3×1, shifted off Γ. The DFT code's search for lower electronic states ran on each final structure, and included magnetic ones. HSE06 and PBEsol repeated the main sites as single points on r²SCAN's structures, at 480 and 480 eV. The structures were scaled by 0.999 for PBEsol, which brings the pure host to that functional's own volume. There is no spin–orbit coupling, and no vibration or temperature. Neighbours are listed out to 1.91 Å, or to 1.22 times the nearest one's distance if that is more.", "known_errors": "No segregation energy has been checked against a measurement. Wider or longer cells moved ten guests' energies by 0.003 eV (3%) on average, and at most by 0.019. A search with about three times the starts, and harder shakes, changed one of 32 cases drawn at random by over 0.01 eV: an interstitial H, by 0.08. None of those guests had a lone pair.", "segregation_energy_on_the_site_nearest_the_fault's_middle_eV": {"r2SCAN": -0.16, "HSE06": -0.154, "PBEsol": -0.17}, "agreement": "The methods agree on the sign. They span 0.016, or 10% of their mean size.", "sites": [{"height_ang": -0.26, "segregation_energy_eV": {"r2SCAN": -0.16, "HSE06": -0.154, "PBEsol": -0.17}, "r2SCAN": {"without_the_guest": {"stacking": "hexagonal", "neighbours_ang": "3 B at 1.566, 1 B at 1.575", "bader_charge_e": -2.26}, "neighbours_ang": "3 B at 1.771, 1 B at 1.785", "move_off_the_site_ang": 0.0, "gap_on_a_mesh_that_misses_the_band_edges_eV": 4.86}}, {"height_ang": 1.84, "segregation_energy_eV": {"r2SCAN": -0.093, "HSE06": -0.091, "PBEsol": -0.102}, "r2SCAN": {"without_the_guest": {"stacking": "hexagonal", "neighbours_ang": "3 B at 1.564, 1 B at 1.574", "bader_charge_e": -2.26}, "neighbours_ang": "3 B at 1.768, 1 B at 1.784", "move_off_the_site_ang": 0.0, "gap_on_a_mesh_that_misses_the_band_edges_eV": 4.88}}, {"height_ang": -2.36, "segregation_energy_eV": {"r2SCAN": -0.064}, "r2SCAN": {"without_the_guest": {"stacking": "cubic", "neighbours_ang": "4 B at 1.564", "bader_charge_e": -2.27}, "neighbours_ang": "4 B at 1.770", "move_off_the_site_ang": 0.0, "gap_on_a_mesh_that_misses_the_band_edges_eV": 4.91}}, {"height_ang": 3.93, "segregation_energy_eV": {"r2SCAN": 0.004}, "r2SCAN": {"without_the_guest": {"stacking": "cubic", "neighbours_ang": "4 B at 1.563", "bader_charge_e": -2.26}, "neighbours_ang": "4 B at 1.768", "move_off_the_site_ang": 0.0, "gap_on_a_mesh_that_misses_the_band_edges_eV": 4.93}}, {"height_ang": 10.18, "segregation_energy_eV": {"r2SCAN": 0.0}, "r2SCAN": {"without_the_guest": {"stacking": "cubic", "neighbours_ang": "4 B at 1.563", "bader_charge_e": -2.26}, "neighbours_ang": "3 B at 1.767, 1 B at 1.772", "move_off_the_site_ang": 0.0, "gap_on_a_mesh_that_misses_the_band_edges_eV": 4.92}}, {"height_ang": -10.7, "role": "the reference", "stands_at_eV": 0.0, "r2SCAN": {"without_the_guest": {"stacking": "cubic", "neighbours_ang": "4 B at 1.563", "bader_charge_e": -2.26}, "neighbours_ang": "3 B at 1.767, 1 B at 1.772", "move_off_the_site_ang": 0.0, "gap_on_a_mesh_that_misses_the_band_edges_eV": 4.92}}], "change_in_the_fault's_energy_for_each_percent_of_those_sites_mJ_per_m2": {"about": "It's an estimate for dilute guests spread at random, with no segregation. One part sums the energies on the 4 atomic planes of N nearest the fault, and is uncertain by about 0.6, from the reference alone. The other is from the fault's own stress, as each per cent changes the lattice by +0.307%, taken as alike along all axes.", "r2SCAN": -0.5, "its_parts": {"from_the_sites": -8.9, "from_the_lattice": 8.4}}, "relaxation_volume_at_the_reference_from_the_cell's_pressure_r2SCAN_ang3": 10.8, "clean_fault_r2SCAN": {"energy_mJ_per_m2": 208, "expansion_along_the_normal_ang": 0.037, "volume_for_each_site_ang3": 5.89}, "perfect_crystal_r2SCAN": {"space_group": "F-43m (216)", "unstrained_cell_to_which_the_indices_refer": {"a_ang": 3.61, "b_ang": 3.61, "c_ang": 3.61, "alpha": 90.0, "beta": 90.0, "gamma": 90.0}, "bulk_modulus_at_fixed_shape_and_sites_GPa": 391, "unstrained_gap_eV": 5.0}, "structures_r2SCAN": {"about": "The atoms are those nearest the guest, in Å from it, with z along the fault's normal.", "cell_ang": [[7.657, -4.421, 0.0], [0.0, 8.842, 0.0], [0.0, 0.0, 22.962]], "at_a_height_of_-0.26_ang": ["P 0.000 0.000 0.000", "B 1.442 0.833 0.604", "B 0.000 -1.665 0.604", "B -1.442 0.833 0.604", "B 0.000 0.000 -1.785", "N 1.315 2.256 0.005", "N 2.612 0.011 0.005", "N -1.297 -2.267 0.005", "N 1.297 -2.267 0.005", "N -2.612 0.011 0.005", "N -1.315 2.257 0.005", "N 1.303 0.752 -2.167", "N 1.312 0.757 2.159", "N 0.000 -1.504 -2.167", "N 0.000 -1.515 2.159", "N -1.303 0.752 -2.167", "N -1.312 0.757 2.159", "B 0.000 0.000 2.648"], "at_the_reference": ["P 0.000 0.000 0.000", "B -1.442 -0.832 0.593", "B 1.442 -0.832 0.593", "B 0.000 1.665 0.593", "B 0.000 0.000 -1.772", "N 1.300 2.265 0.004", "N 2.612 -0.006 0.004", "N -1.312 -2.259 0.004", "N 1.312 -2.259 0.004", "N -2.612 -0.006 0.004", "N -1.300 2.265 0.004", "N 1.304 0.753 -2.148", "N -1.313 -0.758 2.141", "N 1.313 -0.758 2.141", "N 0.000 -1.505 -2.148", "N 0.000 1.516 2.141", "N -1.304 0.753 -2.148"]}, "run_times": ["r²SCAN relaxation of the perfect crystal, in the DFT code (2 atoms): 6 s on 8 vCPUs (AMD EPYC).", "r²SCAN relaxation of a fault, with single points of it and of the perfect crystal, in the DFT code (22 atoms): 34 s on 16 vCPUs (AMD EPYC).", "a search of a guest's sites and forms on the learned potential PET-MAD (264 atoms): 314 s on 16 vCPUs (Intel Xeon).", "r²SCAN runs of the wide cell without a guest, in the DFT code, 2 runs (264 atoms): 14 to 66 s each on 16 vCPUs (AMD EPYC).", "r²SCAN relaxation and single point of a guest at one site, in the DFT code, 6 runs (264 atoms): 201 to 677 s each on 16 vCPUs (AMD EPYC, Intel Xeon).", "HSE06 single points on r²SCAN's structures, in the DFT code (264 atoms): 54 s on one H100.", "PBEsol search for the perfect crystal's volume, in the DFT code (2 atoms): 4 s on 8 vCPUs (AMD EPYC).", "PBEsol single points on r²SCAN's structures, in the DFT code, 3 runs (264 atoms): 147 to 174 s each on 16 vCPUs (AMD EPYC 9755)."]}